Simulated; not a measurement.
{"material": "P-3m1 TiSe₂(0001) on F-43m ZnS(110)", "family": "metals on semiconductors and insulators", "design": {"substrate": "ZnS", "film": "TiSe2", "fit": 1}, "method": "One abrupt interface between two stoichiometric slabs in vacuum, at 0 K, with the film strained to the substrate. Each crystal was relaxed beforehand in r²SCAN+rVV10 in VASP. The learned potential PET-MAD ranked its faces and endings, and with D3 chose the arrangement, and but for a ferromagnet set the film's thinning and inner displacements and each slab's far face, which DFT holds as they are. r²SCAN+rVV10 in our DFT code (PAW, 480 eV, dipole correction) relaxed up to 6 Å on each side of the interface, and the same atoms of each slab alone, for up to three pairs of endings. The values are those of the pair with the highest work of separation less what its two cuts cost in the potential. Band edges are those of the unstrained bulk crystals in HSE06, plus any spin–orbit shift from r²SCAN in VASP, lined up by the atoms' potentials in each slab's middle, and followed to the interface along any field there.", "check_against_measurements": {"summary": "The barriers were compared with published measurements on 249 pairs, whatever face was measured and with a pair's two barriers related by its measured gap, and were 0.45 eV off for electrons and 0.53 for holes (root mean square), with the largest misses on wide gaps. Their differences between two substrates under one metal beat predicting none, though for electrons only narrowly without the gaps of over 5 eV, but those between two metals on one substrate didn't: they were 0.44 eV off against 0.38, though 70% of those measured at 0.2 eV or more had the right sign. The works were compared with those of 62 pairs, mostly from liquid drops on ceramics or glass and then raised by 28% (the median by which the solid metals' calculated surface energies exceed their liquids' measured surface tensions), and were 0.76 J/m² too high on average, most of all on nitrides, SiC and diamond, and their differences were worse than predicting none (1.04 against 0.54 J/m²). The dipole is unchecked. Where two metals' barriers were calculated to differ by 0.65 eV or more, the measured difference was typically a third of that, so a ranking of metals is the calculation's, and may not hold in real contacts. The 25 electron barriers that were calculated at 0.6 eV or less, with 1.5 eV or more for holes, were 0.5 eV too low on average. About a fifth of the library was added after this comparison: most of its magnets, ordered alloys and semimetals, every crystal of over 24 atoms, and those with Pr, Nd or a noble gas. Eleven electron barriers with those metals, seven of them Cr's, were then 0.77 eV off, or 0.43 without Cr on BN, which was 2.2 eV too low. Three more were stopped unfinished.", "properties": {"electron barrier": {"bar": "missed, with an error in a change of substrate of 0.63 eV, against a bar of 0.40 and 1.31 for predicting no change", "least_change_taken_as_resolved": "0.65 eV"}, "hole barrier": {"bar": "missed, with an error in a change of substrate of 0.80 eV, against a bar of 0.40 and 1.71 for predicting no change", "least_change_taken_as_resolved": "0.8 eV"}}, "failed": {"a barrier's change between two metals on one substrate": "an error of 0.44 eV, against a bar of 0.40 and 0.38 for predicting no change", "work of separation": "an error in a change of 1.04 J/m², against a bar of 0.45 and 0.54 for predicting no change"}}, "known_limit": "Against measurements of liquid metals on crystals with a gap, this method's works of separation did worse than predicting no change. They are those of ideal, clean faces, and can be many times the measured ones, above all on diamond, SiC and nitrides. Our DFT code often warns that a k-mesh, which is shifted off Γ, lacks the crystal's symmetry. For 107 bulk crystals with that warning, the HSE06 gaps were within 0.1 eV of VASP's. Its effect on the slabs is untested.", "warnings": ["Nothing tests whether the two crystals would react, or whether this interface could be grown. Other faces, endings or oxygen contents can give very different values."], "substrate": {"formula": "ZnS", "space_group": "F-43m", "lattice_lengths_A": [5.37, 5.37, 5.37], "face": "(110)", "cells_in_the_ending": 1, "outer_planes_before_relaxing": "ZnS, ZnS at 1.9 Å", "hse06_gap_eV": 3.4, "spin_orbit_coupling_included": true, "bare_ionisation_energy_eV": 6.79, "bare_electron_affinity_eV": 3.39}, "film": {"formula": "TiSe2", "space_group": "P-3m1", "lattice_lengths_A": [3.546, 3.546, 6.074], "face": "(0001)", "cells_in_the_ending": 1, "outer_planes_before_relaxing": "Se, Ti at 1.5 Å", "bare_work_function_eV": 5.55}, "fit": "13 cells of TiSe₂(0001) on 7 of ZnS(110), with [5-4-10] along [1-11], in 142.8 Å² and 218 atoms; the film is strained by +1.9% and −1.1% in the plane and +0.4% along its normal", "values": {"electron_barrier_eV": 2.14, "hole_barrier_eV": 1.26, "work_of_separation_J_per_m2": 0.24, "shortest_distance_across_A": 3.45, "interface_dipole_eV": 0.03}, "standard_errors": {}, "definitions": {"electron_barrier_eV": "The substrate's conduction edge less the Fermi level.", "hole_barrier_eV": "The Fermi level less the substrate's valence edge.", "work_of_separation_J_per_m2": "The energy to part the interface into two relaxed slabs, with the film still strained.", "shortest_distance_across_A": "The shortest distance between an atom of the substrate and one of the film.", "interface_dipole_eV": "How far joining raises the film's levels against the substrate's, from where a common vacuum level puts them."}, "search": ["the learned potential PET-MAD, with D3's dispersion, relaxed 32 placings, and has a work of separation of 0.28 J/m² for this one", "ZnS ends, before relaxing and in one cell of its face, in ZnS, ZnS at 1.9 Å", "TiSe₂ ends, before relaxing and in one cell of its face, in Se, Ti at 1.5 Å"], "other_endings": [], "bonding": "shortest distance across 3.45 Å (Se–S, the film's atom first); contacts within 1.17 times their covalent radii and 0.7 Å of both atoms' shortest: none", "structure": {"cell_A": [[-7.595, 5.37, 0.0], [-11.392, -10.741, 0.0], [0.0, 0.0, 43.2]], "symbols": "Zn S Zn S Zn S Zn S Zn S Zn S Zn S Zn S Zn S Zn S Zn S Zn S Zn S Zn S Zn S Zn S Zn S Zn S Zn S Zn S Zn S Zn S Zn S Zn S Zn S Zn S Zn S Zn S Zn S Zn S Zn S Zn S Zn S Zn S Zn S Zn S Zn S Zn S Zn S Zn S Zn S Zn S Zn S Zn S Zn S Zn S Zn S Zn S Zn S Zn S Zn S Zn S Zn S Zn S Zn S Zn S Zn S Zn S Zn S Zn S Zn S Zn S Zn S Zn S Zn S Zn S Zn S Zn S Zn S Zn S Se Ti Se Se Ti Se Se Ti Se Se Ti Se Se Ti Se Se Ti Se Se Ti Se Se Ti Se Se Ti Se Se Ti Se Se Ti Se Se Ti Se Se Ti Se Se Ti Se Se Ti Se Se Ti Se Se Ti Se Se Ti Se Se Ti Se Se Ti Se Se Ti Se Se Ti Se Se Ti Se Se Ti Se Se Ti Se Se Ti Se", "substrate_atoms": 140, "positions_from_the_learned_potential_A": [[-13.29, -2.3, 7.49], [-11.39, -1.25, 6.92], [-15.19, -5.37, 8.86], [-13.29, -4.03, 8.97], [-13.29, -2.67, 10.87], [-7.59, -6.69, 10.82], [-11.39, -0.0, 12.74], [-13.29, -4.03, 12.74], [-13.29, -2.69, 14.64], [-11.39, -1.34, 14.64], [-15.19, -5.37, 16.54], [-13.29, -4.03, 16.54], [-13.29, -2.69, 18.44], [-7.6, -6.71, 18.44], [-15.18, -5.36, 20.31], [-13.29, -4.01, 20.35], [-13.29, -2.7, 22.32], [-7.59, -6.72, 22.22], [-15.2, -5.04, 23.72], [-13.3, -3.97, 24.24], [-9.5, -2.3, 7.49], [-7.6, -1.25, 6.92], [-11.39, -5.37, 8.86], [-9.49, -4.03, 8.97], [-9.49, -2.67, 10.87], [-11.39, -1.32, 10.82], [-7.6, -0.0, 12.74], [-9.49, -4.03, 12.74], [-9.49, -2.69, 14.64], [-7.6, -1.34, 14.64], [-11.39, -5.37, 16.54], [-9.49, -4.03, 16.54], [-9.49, -2.69, 18.44], [-11.39, -1.34, 18.44], [-11.39, -5.36, 20.32], [-9.49, -4.01, 20.36], [-9.5, -2.7, 22.32], [-11.4, -1.35, 22.24], [-11.41, -5.04, 23.73], [-9.52, -3.96, 24.25], [-9.5, 3.07, 7.49], [-7.6, 4.12, 6.92], [-11.39, -0.0, 8.86], [-9.49, 1.34, 8.97], [-9.49, 2.7, 10.87], [-3.8, -1.32, 10.82], [-7.6, 5.37, 12.74], [-9.49, 1.34, 12.74], [-9.49, 2.69, 14.64], [-7.6, 4.03, 14.64], [-11.39, -0.0, 16.54], [-9.49, 1.34, 16.54], [-9.49, 2.69, 18.44], [-3.8, -1.34, 18.44], [-11.4, 0.0, 20.33], [-9.5, 1.35, 20.35], [-9.5, 2.68, 22.3], [-3.8, -1.34, 22.23], [-11.4, 0.35, 23.76], [-9.5, 1.44, 24.23], [-5.7, -2.3, 7.49], [-3.8, -1.25, 6.92], [-7.59, -5.37, 8.86], [-5.7, -4.03, 8.97], [-5.7, -2.67, 10.87], [-7.59, -1.32, 10.82], [-3.8, -0.0, 12.74], [-5.7, -4.03, 12.74], [-5.7, -2.69, 14.64], [-3.8, -1.34, 14.64], [-7.6, -5.37, 16.54], [-5.7, -4.03, 16.54], [-5.7, -2.69, 18.44], [-7.6, -1.34, 18.44], [-7.59, -5.36, 20.32], [-5.7, -4.01, 20.35], [-5.7, -2.69, 22.31], [-7.6, -1.34, 22.24], [-7.61, -5.03, 23.75], [-5.71, -3.95, 24.24], [-5.7, 3.07, 7.49], [-15.19, -6.62, 6.92], [-7.59, -0.0, 8.86], [-5.7, 1.34, 8.97], [-5.7, 2.7, 10.87], [-7.59, 4.05, 10.82], [-15.19, -5.37, 12.74], [-5.7, 1.34, 12.74], [-5.7, 2.69, 14.64], [-15.19, -6.71, 14.64], [-7.6, -0.0, 16.54], [-5.7, 1.34, 16.54], [-5.7, 2.69, 18.44], [-7.6, 4.03, 18.44], [-7.6, 0.0, 20.33], [-5.7, 1.35, 20.34], [-5.69, 2.68, 22.28], [-7.6, 4.02, 22.21], [-7.59, 0.36, 23.76], [-5.69, 1.45, 24.22], [-13.29, -7.67, 7.49], [-11.39, -6.62, 6.92], [-3.8, -0.0, 8.86], [-13.29, -9.4, 8.97], [-13.29, -8.05, 10.87], [-15.19, -6.69, 10.82], [-11.39, -5.37, 12.74], [-1.9, 1.34, 12.74], [-13.29, -8.06, 14.64], [-11.39, -6.71, 14.64], [-3.8, -0.0, 16.54], [-1.9, 1.34, 16.54], [-13.29, -8.06, 18.44], [-15.19, -6.71, 18.44], [-3.8, 0.0, 20.32], [-13.29, -9.39, 20.34], [-13.29, -8.07, 22.28], [-15.18, -6.72, 22.2], [-3.79, 0.36, 23.74], [-13.28, -9.3, 24.22], [-9.5, -7.67, 7.49], [-7.6, -6.62, 6.92], [-7.59, 5.37, 8.86], [-17.09, -4.03, 8.97], [-9.49, -8.05, 10.87], [-11.39, -6.69, 10.82], [-7.6, -5.37, 12.74], [-17.09, -4.03, 12.74], [-9.49, -8.06, 14.64], [-7.6, -6.71, 14.64], [0.0, 0.0, 16.54], [-17.09, -4.03, 16.54], [-9.49, -8.06, 18.44], [-11.39, -6.71, 18.44], [-11.39, -10.73, 20.32], [-17.09, -4.01, 20.34], [-9.49, -8.07, 22.3], [-11.39, -6.72, 22.21], [-11.39, -10.39, 23.72], [-17.09, -3.95, 24.23], [-14.98, -7.87, 36.28], [-5.23, 1.63, 34.77], [-3.37, 0.79, 33.25], [-14.95, -7.88, 30.3], [-5.2, 1.6, 28.8], [-3.36, 0.77, 27.3], [-11.47, -7.46, 36.28], [-13.11, -8.7, 34.77], [-11.26, -9.54, 33.25], [-11.45, -7.47, 30.29], [-13.08, -8.73, 28.79], [-11.24, -9.55, 27.29], [-17.02, -4.98, 36.28], [-7.27, 4.52, 34.77], [-5.41, 3.68, 33.25], [-16.98, -5.0, 30.3], [-7.24, 4.5, 28.79], [-5.39, 3.67, 27.26], [-10.01, -4.15, 36.28], [-11.65, -5.39, 34.77], [-9.8, -6.23, 33.25], [-9.98, -4.19, 30.3], [-11.62, -5.43, 28.76], [-9.76, -6.26, 27.25], [-7.97, -7.05, 36.28], [-9.61, -8.28, 34.77], [-15.35, -3.75, 33.25], [-7.94, -7.06, 30.3], [-9.57, -8.32, 28.8], [-15.31, -3.76, 27.29], [-13.52, -4.57, 36.28], [-15.16, -5.8, 34.77], [-13.3, -6.65, 33.25], [-13.48, -4.6, 30.29], [-15.13, -5.84, 28.76], [-13.27, -6.66, 27.24], [-6.51, -3.74, 36.28], [-8.15, -4.98, 34.77], [-6.29, -5.82, 33.25], [-6.47, -3.77, 30.31], [-8.11, -5.02, 28.77], [-6.25, -5.85, 27.27], [-12.06, -1.26, 36.28], [-13.7, -2.5, 34.77], [-11.84, -3.34, 33.25], [-12.03, -1.28, 30.31], [-13.65, -2.55, 28.8], [-11.79, -3.35, 27.29], [-5.05, -0.44, 36.28], [-6.69, -1.67, 34.77], [-4.83, -2.51, 33.25], [-5.01, -0.44, 30.32], [-6.63, -1.72, 28.83], [-4.79, -2.52, 27.3], [-10.6, 2.04, 36.28], [-12.24, 0.81, 34.77], [-10.38, -0.04, 33.25], [-10.57, 2.02, 30.31], [-12.2, 0.77, 28.79], [-10.35, -0.07, 27.28], [-8.55, -0.85, 36.28], [-10.19, -2.09, 34.77], [-8.34, -2.93, 33.25], [-8.52, -0.86, 30.32], [-10.14, -2.14, 28.81], [-8.29, -2.93, 27.3], [-1.54, -0.02, 36.28], [-3.18, -1.26, 34.77], [-8.92, 3.27, 33.25], [-1.51, -0.03, 30.31], [-3.14, -1.3, 28.82], [-8.89, 3.26, 27.29], [-7.09, 2.46, 36.28], [-8.73, 1.22, 34.77], [-6.88, 0.38, 33.25], [-7.06, 2.44, 30.31], [-8.69, 1.18, 28.8], [-6.86, 0.35, 27.29]], "relaxed_positions_A": [[-13.29, -2.3, 7.49], [-11.39, -1.25, 6.92], [-15.19, -5.37, 8.86], [-13.29, -4.03, 8.97], [-13.29, -2.67, 10.87], [-7.59, -6.69, 10.82], [-11.39, 0.0, 12.74], [-13.29, -4.03, 12.74], [-13.29, -2.69, 14.64], [-11.39, -1.34, 14.64], [-15.19, -5.37, 16.54], [-13.29, -4.03, 16.54], [-13.29, -2.69, 18.44], [-7.6, -6.71, 18.44], [-15.18, -5.35, 20.31], [-13.29, -4.01, 20.35], [-13.29, -2.7, 22.31], [-7.59, -6.72, 22.22], [-15.2, -5.04, 23.71], [-13.3, -3.96, 24.24], [-9.5, -2.3, 7.49], [-7.6, -1.25, 6.92], [-11.39, -5.37, 8.86], [-9.49, -4.03, 8.97], [-9.49, -2.67, 10.87], [-11.39, -1.32, 10.82], [-7.6, 0.0, 12.74], [-9.49, -4.03, 12.74], [-9.49, -2.69, 14.64], [-7.6, -1.34, 14.64], [-11.39, -5.37, 16.54], [-9.49, -4.03, 16.54], [-9.49, -2.69, 18.44], [-11.39, -1.34, 18.44], [-11.39, -5.35, 20.31], [-9.49, -4.0, 20.36], [-9.5, -2.69, 22.32], [-11.4, -1.35, 22.23], [-11.41, -5.05, 23.73], [-9.51, -3.96, 24.25], [-9.5, 3.07, 7.49], [-7.6, 4.12, 6.92], [-11.39, -0.0, 8.86], [-9.49, 1.34, 8.97], [-9.49, 2.7, 10.87], [-3.8, -1.32, 10.82], [-7.6, 5.37, 12.74], [-9.49, 1.34, 12.74], [-9.49, 2.69, 14.64], [-7.6, 4.03, 14.64], [-11.39, 0.0, 16.54], [-9.49, 1.34, 16.54], [-9.49, 2.69, 18.44], [-3.8, -1.34, 18.44], [-11.4, 0.01, 20.32], [-9.5, 1.36, 20.35], [-9.5, 2.68, 22.29], [-3.8, -1.34, 22.23], [-11.39, 0.35, 23.75], [-9.49, 1.45, 24.24], [-5.7, -2.3, 7.49], [-3.8, -1.25, 6.92], [-7.59, -5.37, 8.86], [-5.7, -4.03, 8.97], [-5.7, -2.67, 10.87], [-7.59, -1.32, 10.82], [-3.8, 0.0, 12.74], [-5.7, -4.03, 12.74], [-5.7, -2.69, 14.64], [-3.8, -1.34, 14.64], [-7.6, -5.37, 16.54], [-5.7, -4.03, 16.54], [-5.7, -2.69, 18.44], [-7.6, -1.34, 18.44], [-7.59, -5.36, 20.32], [-5.7, -4.01, 20.35], [-5.7, -2.69, 22.31], [-7.6, -1.34, 22.24], [-7.61, -5.04, 23.74], [-5.71, -3.94, 24.24], [-5.7, 3.07, 7.49], [-15.19, -6.62, 6.92], [-7.59, -0.0, 8.86], [-5.7, 1.34, 8.97], [-5.7, 2.7, 10.87], [-7.59, 4.05, 10.82], [-15.19, -5.37, 12.74], [-5.7, 1.34, 12.74], [-5.7, 2.69, 14.64], [-15.19, -6.71, 14.64], [-7.6, 0.0, 16.54], [-5.7, 1.34, 16.54], [-5.7, 2.69, 18.44], [-7.6, 4.03, 18.44], [-7.6, 0.0, 20.32], [-5.7, 1.35, 20.34], [-5.69, 2.68, 22.28], [-7.59, 4.02, 22.21], [-7.59, 0.36, 23.75], [-5.68, 1.46, 24.23], [-13.29, -7.67, 7.49], [-11.39, -6.62, 6.92], [-3.8, -0.0, 8.86], [-13.29, -9.4, 8.97], [-13.29, -8.05, 10.87], [-15.19, -6.69, 10.82], [-11.39, -5.37, 12.74], [-1.9, 1.34, 12.74], [-13.29, -8.06, 14.64], [-11.39, -6.71, 14.64], [-3.8, 0.0, 16.54], [-1.9, 1.34, 16.54], [-13.29, -8.06, 18.44], [-15.19, -6.71, 18.44], [-3.8, 0.01, 20.32], [-13.29, -9.39, 20.34], [-13.28, -8.07, 22.28], [-15.19, -6.72, 22.2], [-3.79, 0.36, 23.73], [-13.28, -9.29, 24.23], [-9.5, -7.67, 7.49], [-7.6, -6.62, 6.92], [-7.59, 5.37, 8.86], [-17.09, -4.03, 8.97], [-9.49, -8.05, 10.87], [-11.39, -6.69, 10.82], [-7.6, -5.37, 12.74], [-17.09, -4.03, 12.74], [-9.49, -8.06, 14.64], [-7.6, -6.71, 14.64], [0.0, 0.0, 16.54], [-17.09, -4.03, 16.54], [-9.49, -8.06, 18.44], [-11.39, -6.71, 18.44], [-11.39, -10.73, 20.31], [-17.09, -4.01, 20.34], [-9.49, -8.07, 22.3], [-11.39, -6.73, 22.2], [-11.39, -10.39, 23.72], [-17.09, -3.94, 24.23], [-15.0, -7.86, 36.38], [-5.25, 1.64, 34.88], [-3.39, 0.8, 33.36], [-14.95, -7.89, 30.31], [-5.2, 1.61, 28.81], [-3.36, 0.76, 27.31], [-11.49, -7.45, 36.38], [-13.13, -8.69, 34.88], [-11.28, -9.53, 33.36], [-11.44, -7.48, 30.31], [-13.08, -8.72, 28.8], [-11.23, -9.56, 27.3], [-17.04, -4.97, 36.38], [-7.29, 4.53, 34.88], [-5.43, 3.69, 33.36], [-16.98, -5.0, 30.31], [-7.25, 4.5, 28.81], [-5.39, 3.66, 27.28], [-10.03, -4.14, 36.38], [-11.67, -5.38, 34.88], [-9.82, -6.22, 33.36], [-9.97, -4.2, 30.31], [-11.62, -5.41, 28.78], [-9.76, -6.26, 27.26], [-7.99, -7.04, 36.38], [-9.63, -8.27, 34.88], [-15.37, -3.74, 33.36], [-7.93, -7.07, 30.31], [-9.57, -8.31, 28.81], [-15.31, -3.76, 27.3], [-13.54, -4.56, 36.38], [-15.18, -5.79, 34.88], [-13.32, -6.64, 33.36], [-13.48, -4.6, 30.31], [-15.13, -5.82, 28.78], [-13.27, -6.67, 27.26], [-6.53, -3.73, 36.38], [-8.17, -4.97, 34.88], [-6.31, -5.81, 33.36], [-6.47, -3.78, 30.32], [-8.11, -5.0, 28.79], [-6.25, -5.85, 27.28], [-12.08, -1.25, 36.38], [-13.72, -2.49, 34.88], [-11.86, -3.33, 33.36], [-12.02, -1.29, 30.33], [-13.66, -2.53, 28.82], [-11.79, -3.35, 27.3], [-5.07, -0.43, 36.38], [-6.71, -1.66, 34.88], [-4.85, -2.51, 33.36], [-5.01, -0.45, 30.34], [-6.65, -1.71, 28.84], [-4.79, -2.53, 27.31], [-10.62, 2.05, 36.38], [-12.26, 0.81, 34.88], [-10.4, -0.03, 33.36], [-10.56, 2.01, 30.33], [-12.2, 0.78, 28.81], [-10.35, -0.07, 27.3], [-8.57, -0.84, 36.38], [-10.21, -2.08, 34.88], [-8.36, -2.92, 33.36], [-8.52, -0.87, 30.34], [-10.15, -2.12, 28.83], [-8.29, -2.94, 27.31], [-1.56, -0.01, 36.38], [-3.2, -1.25, 34.88], [-8.94, 3.28, 33.36], [-1.5, -0.04, 30.33], [-3.16, -1.29, 28.83], [-8.89, 3.25, 27.3], [-7.11, 2.47, 36.38], [-8.75, 1.23, 34.88], [-6.9, 0.39, 33.36], [-7.06, 2.43, 30.32], [-8.7, 1.2, 28.82], [-6.86, 0.34, 27.31]], "largest_force_eV_per_A": 0.025}, "run_times": ["structure search with the learned potential PET-MAD and D3 (218 atoms): 338 s on 16 vCPUs (AMD EPYC).", "r²SCAN+rVV10 potentials and edges of a bulk crystal in our DFT code (2 atoms): 4 s on 16 vCPUs (AMD EPYC).", "HSE06 band edges of a bulk crystal in our DFT code (2 atoms): 9 s on 16 vCPUs (Intel Xeon).", "r²SCAN+rVV10 relaxation of a slab in our DFT code, 3 runs (78 to 218 atoms): 106 to 388 s each on 16 vCPUs (AMD EPYC).", "r²SCAN+rVV10 single point of a slab in our DFT code (218 atoms): 322 s on 60 vCPUs (AMD EPYC).", "r²SCAN+rVV10 single point of a slab in our DFT code, 2 runs (78 to 140 atoms): 75 to 109 s each on 16 vCPUs (AMD EPYC)."]}